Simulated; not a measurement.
{"formula": "Y2Si9B36C", "space_group": "Cm", "property": "effective masses", "method": {"name": "r²SCAN without spin–orbit coupling or phonons, as the bare bands' conductivity masses, averaged over each edge's carriers at 300 K", "program": "The DFT code and BoltzTraP2 26.3.1", "known_error": "In our tests against HSE06 with spin–orbit coupling, r²SCAN's mean masses were 8% off for the electrons of 12 semiconductors and 13% off for the holes of nine, which were mostly too light."}, "notes": ["A carrier's mass is the harmonic mean over directions.", "The distance to the next band is the least at one k-point, among the states within 0.1 eV of the edge.", "Coordinates of k are in the reciprocal axes of the conventional cell.", "The remaining notes are on the crystal's structure and ground state.", "In an intermetallic compound, boride, carbide or silicide of a transition metal, the gap in r²SCAN can be too wide as well as too narrow."], "structure": {"cell": {"a": 12.477, "b": 10.099, "c": 7.993, "beta": 105.43}, "sites": [["Y", "4b", 0.0007, 0.2492, -0.0008], ["Si", "2a", 0.0134, 0, 0.8352], ["Si", "2a", 0.1779, 0, 0.0724], ["Si", "2a", 0.3191, 0, 0.9275], ["Si", "2a", 0.4868, 0, 0.1583], ["Si", "2a", 0.7955, 0, 0.4554], ["Si", "4b", 0.2121, 0.1946, 0.2446], ["Si", "4b", 0.2899, 0.1934, 0.7529], ["B", "2a", 0.6249, 0, 0.0536], ["B", "2a", 0.7328, 0, 0.7726], ["B", "2a", 0.7562, 0, 0.203], ["B", "2a", 0.872, 0, 0.9332], ["B", "4b", 0.0151, 0.1571, 0.6743], ["B", "4b", 0.0385, 0.0866, 0.4789], ["B", "4b", 0.0541, 0.3251, 0.6985], ["B", "4b", 0.0931, 0.2209, 0.376], ["B", "4b", 0.1035, 0.3709, 0.5159], ["B", "4b", 0.1328, 0.2069, 0.6053], ["B", "4b", 0.1397, 0.41, 0.8698], ["B", "4b", 0.215, 0.3552, 0.0794], ["B", "4b", 0.2833, 0.3567, 0.9081], ["B", "4b", 0.358, 0.4099, 0.1237], ["B", "4b", 0.3708, 0.1996, 0.3929], ["B", "4b", 0.4021, 0.3546, 0.4929], ["B", "4b", 0.4108, 0.214, 0.6248], ["B", "4b", 0.4472, 0.3216, 0.3019], ["B", "4b", 0.4631, 0.0837, 0.5218], ["B", "4b", 0.4901, 0.1515, 0.3272], ["C", "2a", 0.6836, 0, 0.564]], "relaxed_in": "r²SCAN", "starting_structure": "a guess, made by putting other elements into another crystal's structure, and relaxing or resizing it with learned potentials"}, "values": {"electron_mass_mₑ": 0.58, "electron_masses_by_direction_mₑ": {"at 23° from the normal to the ab plane": 0.49, "along b": 0.54, "at 5° from [10−1]": 0.75}, "electron_density_of_states_mass_mₑ": 0.58, "effective_density_of_conduction_states_at_300_K_per_cm3": 1.1e+19, "conduction_bottom_at": "Γ", "distance_to_the_next_conduction_band_eV": 0.01, "hole_mass_mₑ": 0.86, "hole_masses_by_direction_mₑ": {"at 7° from a": 0.69, "along b": 0.92, "at 7° from the normal to the ab plane": 1.0}, "hole_density_of_states_mass_mₑ": 1.6, "effective_density_of_valence_states_at_300_K_per_cm3": 5.3e+19, "valence_top_at": "zone-boundary point k = (0, 0, 0.5)", "distance_to_the_next_valence_band_eV": 0.28}, "ground_state": {"method": "r²SCAN", "program": "dft", "energy_above_hull_meV_per_atom": 0, "magnetic_order": "none"}, "run_times": {"this_property": ["r²SCAN single point with band energies, 5 runs (48 atoms, 24 k-points): from 24 s (bands at 39 k-points) to 2.5 min (bands at 320 k-points) on 16 vCPUs (AMD EPYC), summing to 7.9 min.", "BoltzTraP2, band interpolation and Boltzmann transport (48 atoms, 5 bands, 528 irreducible k-points): 4 s on 4 vCPUs (AMD EPYC).", "Together these used 2.1 vCPU-hours."]}}